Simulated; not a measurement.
{"series": "Adsorption of the dimethylaminosilanes on Si(100)-(2×1), with one H on each dimer atom", "what_changes": "the number of amino groups", "about": "These values are gathered from the members' own records, and the series may have further members that aren't given here. A pair of members is compared in the methods that have both. The methods disagree on it if two put it in opposite orders, each by more than any stated margin, and it's otherwise too close to tell if one is within that margin. Signs are counted likewise. A percentage is null where the mean size is within the margin. Agreement between methods doesn't show that they're right.", "quantities": [{"quantity": "adsorption energy, in eV", "methods_and_checks": ["Plane-wave PAW DFT, with one adsorbate in a periodic slab's cell. A learned potential proposed the poses, r²SCAN+rVV10 relaxed the best, and the other functionals took its lowest structure, which they relaxed again on metals and left as it was elsewhere, so another form may be lower in them. Each value is for the lowest structure found in which the adsorbate stays whole, counted from the clean slab and the free adsorbate, and is negative for binding. A member that reacted in every start, or in effect in its lowest structure, is missing. Reactions weren't searched for and no barrier was calculated, so a member with no remark on a lower product may be only metastable too. Members can also differ in their cell, as each one's coverage shows, and unlike surfaces in their slab's thickness and in how fully they're ended."], "members": [{"member": "SiH4", "note": "0.8 per nm²; no bond to the surface; its class is unchecked against measurements", "r²SCAN+rVV10": -0.19, "rev-vdW-DF2": -0.2, "RPBE-D3": -0.18, "HSE06-D3": -0.3, "ωB97M-V": -0.27}, {"member": "SiH3(NMe2)", "note": "0.8 per nm²; no bond to the surface; its class is unchecked against measurements", "r²SCAN+rVV10": -0.35, "rev-vdW-DF2": -0.36, "RPBE-D3": -0.33, "HSE06-D3": -0.49, "ωB97M-V": -0.46}, {"member": "SiH2(NMe2)2", "note": "0.8 per nm²; no bond to the surface; its class is unchecked against measurements", "r²SCAN+rVV10": -0.49, "rev-vdW-DF2": -0.48, "RPBE-D3": -0.45, "HSE06-D3": -0.64, "ωB97M-V": -0.65}, {"member": "SiH(NMe2)3", "note": "0.8 per nm²; no bond to the surface; its class is unchecked against measurements", "r²SCAN+rVV10": -0.56, "rev-vdW-DF2": -0.54, "RPBE-D3": -0.51, "HSE06-D3": -0.69, "ωB97M-V": -0.71}], "agreement": {"margin": 0.05, "all methods": {"on_each_member's_sign": {"agree": 4, "disagree": 0}, "on_each_pair's_order": {"agree": 5, "disagree": 0, "too_close_to_tell": 1}}, "rev-vdW-DF2 against r²SCAN+rVV10": {"on_each_member's_sign": {"agree": 4, "disagree": 0}, "on_each_pair's_order": {"agree": 6, "disagree": 0}, "mean_difference": 0.0025, "mean_absolute_difference_as_percent_of_the_mean_size": 3.1, "mean_absolute_difference_in_changes_between_members_as_percent_of_their_mean_size": 8.8}, "RPBE-D3 against r²SCAN+rVV10": {"on_each_member's_sign": {"agree": 4, "disagree": 0}, "on_each_pair's_order": {"agree": 6, "disagree": 0}, "mean_difference": 0.03, "mean_absolute_difference_as_percent_of_the_mean_size": 7.5, "mean_absolute_difference_in_changes_between_members_as_percent_of_their_mean_size": 11.2}, "HSE06-D3 against r²SCAN+rVV10": {"on_each_member's_sign": {"agree": 4, "disagree": 0}, "on_each_pair's_order": {"agree": 5, "disagree": 0, "too_close_to_tell": 1}, "mean_difference": -0.132, "mean_absolute_difference_as_percent_of_the_mean_size": 33.3, "mean_absolute_difference_in_changes_between_members_as_percent_of_their_mean_size": 10.4}, "ωB97M-V against r²SCAN+rVV10": {"on_each_member's_sign": {"agree": 4, "disagree": 0}, "on_each_pair's_order": {"agree": 6, "disagree": 0}, "mean_difference": -0.125, "mean_absolute_difference_as_percent_of_the_mean_size": 31.4, "mean_absolute_difference_in_changes_between_members_as_percent_of_their_mean_size": 22.4}}}]}